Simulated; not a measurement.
{"formula": "PtSiS", "space_group": "Pbca", "property": "effective masses", "method": {"name": "r²SCAN without spin–orbit coupling or phonons, as the bare bands' conductivity masses, averaged over each edge's carriers at 300 K", "program": "The DFT code and BoltzTraP2 26.3.1", "known_error": "In our tests against HSE06 with spin–orbit coupling, r²SCAN's mean masses were 8% off for the electrons of 12 semiconductors and 13% off for the holes of nine, which were mostly too light."}, "notes": ["A carrier's mass is the harmonic mean over directions.", "The distance to the next band is the least at one k-point, among the states within 0.1 eV of the edge.", "Spin–orbit coupling on its heavy atoms can change the masses markedly.", "Coordinates of k are in the reciprocal axes of the conventional cell.", "The remaining notes are on the crystal's structure and ground state.", "The gap in r²SCAN is typically 20 to 30% too narrow, by our tests."], "values": {"electron_mass_mₑ": 0.28, "electron_masses_by_direction_mₑ": {"along a": 0.24, "along b": 0.28, "along c": 0.31}, "electron_density_of_states_mass_mₑ": 0.68, "effective_density_of_conduction_states_at_300_K_per_cm3": 1.4e+19, "conduction_bottom_at": "near k = (0.4, 0.32, 0)", "distance_to_the_next_conduction_band_eV": 0.22, "hole_mass_mₑ": 0.49, "hole_masses_by_direction_mₑ": {"along b": 0.46, "along c": 0.5, "along a": 0.51}, "hole_density_of_states_mass_mₑ": 1.4, "effective_density_of_valence_states_at_300_K_per_cm3": 4e+19, "valence_top_at": "near k = (0.46, 0, 0)", "distance_to_the_next_valence_band_eV": 0.0}, "structure": {"cell": {"a": 5.802, "b": 5.831, "c": 11.79}, "sites": [["Pt", "8c", 0.0131, 0.1977, 0.1216], ["Si", "8c", 0.1112, 0.6821, 0.5686], ["S", "8c", 0.1127, 0.0998, 0.3251]], "relaxed_in": "r²SCAN", "starting_structure": "a guess, made by putting other elements into another crystal's structure, and relaxing or resizing it with learned potentials"}, "ground_state": {"method": "r²SCAN", "program": "dft", "energy_above_hull_meV_per_atom": 5, "magnetic_order": "none"}, "notes_on_the_results": {"notes": ["The remaining notes are on the crystal's structure and ground state.", "The crystal lies 5 meV per atom above another structure of this formula, one built by analogy with a form of PtGeS, in space group Pca2_1."]}, "run_times": {"this_property": ["r²SCAN single point with band energies, 6 runs (24 atoms, 24 k-points): from 29 s (bands at 36 k-points) to 1.8 min (bands at 248 k-points) on 16 vCPUs, summing to 5.8 min.", "r²SCAN single point with band energies (24 atoms, 24 k-points, bands at 2 k-points): 16 s on 4 vCPUs (Intel Xeon).", "BoltzTraP2, band interpolation and Boltzmann transport (24 atoms, 7 bands, 697 irreducible k-points): 16 s on 4 vCPUs (AMD EPYC).", "Together these used 95 vCPU-minutes."]}}